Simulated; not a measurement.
{"material": "Fm-3m ZrO₂(111) on P-1 In₄Sn₃O₁₂(01-1)", "family": "junctions of semiconductors and insulators", "design": {"substrate": "In4Sn3O12", "film": "ZrO2 Fm-3m", "fit": 1}, "method": "One abrupt interface between two stoichiometric slabs in vacuum, at 0 K, with the film strained to the substrate. Indices are on the axes of each space group's standard setting. Each crystal was relaxed beforehand in r²SCAN+rVV10 in VASP. The learned potential PET-MAD ranked its faces and endings, and with D3 chose the arrangement, and but for magnetic metals and some other magnets set the film's thinning and inner displacements and each slab's far face, which DFT holds as they are. r²SCAN+rVV10 in our DFT code (PAW, 480 eV, dipole correction) relaxed up to 6 Å on each side of the interface, and the same atoms of each slab alone, for up to three pairs of endings. The values are those of the pair with the highest work of separation less the cost of its two cuts, which is the potential's less what the bare slabs gain in DFT. Band edges are those of the unstrained bulk crystals in HSE06, plus any spin–orbit shift from r²SCAN in VASP, lined up by the atoms' potentials in each slab's middle, and followed to the interface along any field there.", "check_against_measurements": {"summary": "The valence offsets were compared with published measurements on 103 pairs, whatever face was measured, and the conduction offsets on 40, many of them derived from measured gaps. They were 0.91 and 0.93 eV off (root mean square). Half of the valence offsets were within 0.38 eV, but 19 missed by over 1 eV, and the worst by 3.9 eV. Sorted afterwards, those with a face that is said to be made neutral by a partly filled plane, or with a warning of a field, did no better than predicting no change, and those with a gap of over 6 eV were about 1.2 eV off. The work and the dipole are unchecked. About a fifth of the library was added after this comparison: most of its magnets, ordered alloys and semimetals, every crystal of over 24 atoms, and those with Pr, Nd or a noble gas.", "properties": {"valence offset": {"bar": "missed, with a mean error in a change of 0.92 eV, against a bar of 0.35 and 1.76 for predicting no change", "least_change_taken_as_resolved": "0.95 eV"}, "conduction offset": {"bar": "missed, with a mean error in a change of 0.70 eV, against a bar of 0.35 and 1.42 for predicting no change", "least_change_taken_as_resolved": "0.95 eV"}}}, "known_limit": "Our DFT code often warns that a k-mesh, which is shifted off Γ, lacks the crystal's symmetry. For 107 bulk crystals with that warning, the HSE06 gaps were within 0.1 eV of VASP's. Its effect on the slabs is untested.", "warnings": ["Only those faces of In₄Sn₃O₁₂ that have small cells were tried, so it may have one of lower energy.", "In₄Sn₃O₁₂ is an ordered cell, which stands for a crystal whose mixed atoms are usually disordered.", "Nothing tests how far the two crystals would react in time, or whether this interface could be grown. Other faces, endings or oxygen contents can give very different values."], "substrate": {"formula": "In4Sn3O12", "space_group": "P-1", "lattice_lengths_A": [6.178, 6.266, 12.492], "face": "(01-1)", "cells_in_the_ending": 1, "outer_planes_before_relaxing": "O₄, O₂ at 0.6 Å, InSn₃ at 0.9 Å, In₃O at 1.2 Å", "on_the_relaxed_bare_face": "each element's outermost atom lies at a depth of 0.0 Å for O, 0.8 Å for In and 1.0 Å for Sn", "hse06_gap_eV": 2.78, "r2scan_rvv10_gap_without_spin_orbit_coupling_eV": 1.78, "spin_orbit_coupling_included": true, "bare_ionisation_energy_eV": 8.23, "bare_electron_affinity_eV": 5.45}, "film": {"formula": "ZrO2", "space_group": "Fm-3m", "lattice_lengths_A": [5.081, 5.081, 5.081], "face": "(111)", "cells_in_the_ending": 1, "outer_planes_before_relaxing": "O, Zr at 0.7 Å, O at 1.5 Å, O at 2.9 Å", "on_the_relaxed_bare_face": "each element's outermost atom lies at a depth of 0.0 Å for O and 0.8 Å for Zr", "note": "The lattice lengths are the unstrained crystal's, and the bare levels the strained film's.", "hse06_gap_eV": 5.0, "r2scan_rvv10_gap_without_spin_orbit_coupling_eV": 3.89, "spin_orbit_coupling_included": true, "bare_ionisation_energy_eV": 7.89, "bare_electron_affinity_eV": 2.89}, "fit": "7 cells of ZrO₂(111) on 1 of In₄Sn₃O₁₂(01-1), with [1-21] along [100], in 78.2 Å² and 299 atoms; the film is strained by +0.6% and −0.7% in the plane and +0.2% along its normal", "values": {"valence_offset_eV": 0.36, "conduction_offset_eV": 2.57, "work_of_separation_J_per_m2": 2.32, "shortest_distance_across_A": 2.05, "interface_dipole_eV": 0.02, "alignment": "staggered (type II), with the lower conduction edge in In₄Sn₃O₁₂ and the higher valence edge in ZrO₂"}, "standard_errors": {"work_of_separation_J_per_m2": 0.01, "valence_offset_eV": 0.06, "conduction_offset_eV": 0.06, "interface_dipole_eV": 0.1}, "definitions": {"valence_offset_eV": "The film's valence edge less the substrate's.", "conduction_offset_eV": "The film's conduction edge less the substrate's.", "work_of_separation_J_per_m2": "The energy to part the interface into two relaxed slabs, with the film still strained.", "shortest_distance_across_A": "The shortest distance between an atom of the substrate and one of the film.", "interface_dipole_eV": "How far joining raises the film's levels against the substrate's, from where a common vacuum level puts them.", "standard_errors": "Rough allowances for tied endings, a field in a slab, charge in r²SCAN's bands or a semimetal's gap on the k-mesh. They aren't statistical, and leave out the method's own error."}, "search": ["the learned potential PET-MAD, with D3's dispersion, relaxed 32 placings of 2 pairs of endings, and has a work of separation of 2.25 J/m² for this one", "In₄Sn₃O₁₂ ends, before relaxing and in one cell of its face, in O₄, O₂ at 0.6 Å, InSn₃ at 0.9 Å, In₃O at 1.2 Å", "ZrO₂ ends, before relaxing and in one cell of its face, in O, Zr at 0.7 Å, O at 1.5 Å, O at 2.9 Å"], "other_endings": ["in the same DFT with In₄Sn₃O₁₂ ending in O₂, O₃ at 0.4 Å, In₃O at 0.9 Å, InSn₃ at 1.2 Å, which ranks 0.01 J/m² behind: valence offset +0.47 eV, conduction offset +2.69 eV, dipole +0.22 eV and work of separation 2.34 J/m², with a bare ionisation energy of 8.14 eV for In₄Sn₃O₁₂ and O–Sn nearest across (its joined cell's furthest atom, of O, moved 0.44 Å)", "another pair of endings ties with the first, in this ranking or in the potential's alone, so its values could have come first"], "bonding": "shortest distance across 2.05 Å (O–Sn, the film's atom first); contacts within 1.17 times their covalent radii and 0.7 Å of both atoms' shortest: O–Sn 3.8 per nm² at 2.05–2.09 Å, Zr–O 7.7 per nm² at 2.08–2.64 Å, O–In 2.6 per nm² at 2.14 Å", "structure": {"cell_A": [[6.178, 0.0, 0.0], [-3.084, 12.652, 0.0], [0.0, 0.0, 57.6]], "symbols": "O O O O O O In Sn Sn Sn In In In O O O O O O O O O O O O In In In Sn Sn Sn In O O O O O O O O O O O O In Sn Sn Sn In In In O O O O O O O O O O O O In In In Sn Sn Sn In O O O O O O O O O O O O In Sn Sn Sn In In In O O O O O O O O O O O O In In In Sn Sn Sn In O O O O O O O O O O O O In Sn Sn Sn In In In O O O O O O O O O O O O In In In Sn Sn Sn In O O O O O O O Zr O O Zr O O Zr O O Zr O O Zr O O Zr O O Zr O O Zr O O Zr O O Zr O O Zr O O Zr O O Zr O O Zr O O Zr O O Zr O O Zr O O Zr O O Zr O O Zr O O Zr O O Zr O O Zr O O Zr O O Zr O O Zr O O Zr O O Zr O O Zr O O Zr O O Zr O O Zr O O Zr O O Zr O O Zr O O Zr O O Zr O O Zr O O Zr O O Zr O O Zr O O Zr O O Zr O O Zr O O Zr O O Zr O O Zr O O Zr O O Zr O", "substrate_atoms": 152, "positions_from_the_learned_potential_A": [[-0.54, 9.84, 7.27], [2.55, 8.16, 7.47], [2.65, 11.39, 7.69], [-0.32, 6.12, 7.51], [-0.23, 3.13, 7.74], [2.62, 4.43, 7.78], [-1.49, 8.03, 8.06], [-1.58, 11.31, 8.3], [4.68, 4.65, 8.28], [1.66, 2.68, 8.31], [1.66, 6.46, 8.33], [5.01, 0.62, 8.4], [1.42, 9.78, 8.34], [1.01, 0.75, 8.15], [3.59, 2.14, 8.75], [0.28, 11.83, 8.92], [3.77, 6.38, 9.11], [-2.11, 9.63, 9.36], [0.41, 8.1, 9.33], [4.87, 4.27, 10.26], [1.38, 2.7, 10.32], [1.46, 5.96, 10.5], [5.05, 0.69, 10.56], [1.71, 10.18, 10.63], [-1.81, 11.83, 10.8], [3.82, 2.56, 10.97], [0.4, 11.73, 11.09], [3.54, 6.0, 11.21], [3.61, 9.85, 11.28], [0.72, 7.9, 11.32], [0.68, 1.05, 11.42], [0.52, 4.42, 11.5], [2.8, 7.98, 11.64], [-0.61, 9.43, 11.83], [-0.72, 6.42, 11.98], [2.7, 1.1, 12.03], [2.88, 4.14, 12.15], [-0.46, 2.64, 12.25], [0.62, 11.61, 13.2], [3.42, 10.1, 13.3], [0.54, 0.47, 13.41], [0.84, 7.83, 13.47], [0.72, 4.87, 13.64], [3.47, 6.27, 13.88], [-0.4, 9.86, 13.97], [2.54, 0.57, 14.08], [-0.62, 6.39, 14.1], [2.65, 4.39, 14.18], [2.73, 8.27, 14.27], [-0.27, 2.49, 14.33], [2.48, 11.67, 14.44], [1.9, 2.48, 14.51], [4.56, 4.04, 14.79], [4.38, 0.96, 14.84], [-1.37, 8.28, 14.92], [-1.15, 11.54, 15.15], [1.44, 9.92, 15.25], [-0.31, 6.17, 16.11], [2.28, 4.56, 16.2], [2.5, 7.82, 16.43], [-0.16, 2.48, 16.51], [2.75, 12.05, 16.56], [2.31, 0.96, 16.84], [4.83, 4.43, 16.92], [4.49, 0.95, 17.02], [-1.59, 7.83, 17.08], [-1.52, 11.71, 17.17], [1.75, 9.7, 17.25], [1.67, 2.87, 17.28], [1.53, 6.24, 17.39], [-2.34, 9.83, 17.48], [0.42, 11.22, 17.71], [0.3, 8.26, 17.88], [3.68, 2.97, 17.94], [3.89, 5.99, 18.06], [0.52, 4.49, 18.15], [4.71, 0.8, 19.1], [-1.75, 11.94, 19.2], [1.55, 2.31, 19.31], [1.85, 9.67, 19.37], [1.73, 6.72, 19.55], [-1.7, 8.11, 19.78], [0.61, 11.7, 19.87], [3.56, 2.41, 19.98], [0.39, 8.24, 20.0], [3.66, 6.23, 20.09], [-2.44, 10.11, 20.18], [0.74, 4.33, 20.23], [0.39, 0.86, 20.34], [2.91, 4.32, 20.41], [-0.6, 5.89, 20.7], [5.39, 2.8, 20.74], [-0.36, 10.12, 20.82], [2.94, 0.73, 21.05], [2.45, 11.76, 21.15], [0.7, 8.02, 22.01], [3.29, 6.4, 22.11], [3.52, 9.66, 22.33], [0.85, 4.32, 22.41], [0.67, 1.24, 22.46], [3.33, 2.81, 22.74], [-0.33, 6.27, 22.82], [-0.68, 2.8, 22.92], [-0.58, 9.67, 22.98], [2.58, 0.9, 23.07], [2.76, 11.54, 23.15], [2.68, 4.72, 23.18], [2.54, 8.08, 23.29], [-1.33, 11.67, 23.38], [4.51, 0.41, 23.61], [1.31, 10.11, 23.79], [4.69, 4.82, 23.84], [-1.28, 7.83, 23.96], [1.53, 6.33, 24.05], [-0.47, 2.65, 25.01], [2.34, 1.13, 25.11], [2.55, 4.16, 25.23], [2.87, 11.53, 25.27], [2.75, 8.55, 25.44], [-0.67, 9.94, 25.69], [4.71, 0.89, 25.75], [4.56, 4.24, 25.89], [1.42, 10.08, 25.89], [-1.49, 8.06, 25.98], [-1.41, 11.95, 26.05], [1.74, 6.15, 26.14], [1.4, 2.7, 26.25], [3.93, 6.15, 26.36], [0.41, 7.71, 26.61], [0.22, 4.59, 26.69], [0.67, 11.97, 26.7], [3.91, 2.55, 26.96], [0.33, 1.01, 27.05], [1.75, 9.86, 27.88], [-1.86, 8.23, 27.99], [-1.61, 11.58, 28.18], [1.85, 6.11, 28.31], [1.64, 2.99, 28.45], [4.31, 4.6, 28.66], [0.63, 8.12, 28.73], [0.31, 4.63, 28.89], [0.51, 11.53, 28.85], [3.59, 2.7, 28.98], [0.7, 0.8, 29.02], [3.68, 6.53, 29.03], [3.6, 9.94, 29.04], [2.83, 0.83, 29.38], [5.51, 2.34, 29.63], [2.43, 11.96, 29.71], [-0.51, 6.6, 29.7], [-0.29, 9.77, 29.74], [2.51, 8.14, 29.89], [4.53, 4.51, 50.33], [2.51, 4.51, 49.53], [3.51, 6.32, 48.79], [2.5, 4.51, 47.38], [3.53, 6.32, 46.64], [4.56, 4.51, 45.91], [3.55, 6.32, 44.44], [4.57, 4.52, 43.7], [2.51, 4.52, 42.97], [4.57, 4.52, 41.5], [2.51, 4.52, 40.76], [3.54, 6.32, 40.03], [2.51, 4.52, 38.56], [3.54, 6.32, 37.82], [4.57, 4.52, 37.09], [3.56, 6.32, 35.62], [4.64, 4.49, 34.89], [2.61, 4.49, 34.15], [4.73, 4.43, 32.66], [2.56, 4.51, 32.1], [3.54, 6.04, 31.05], [-1.65, 8.13, 50.33], [2.51, 8.13, 49.53], [3.51, 9.94, 48.79], [2.5, 8.13, 47.38], [3.53, 9.93, 46.64], [-1.62, 8.13, 45.91], [3.55, 9.94, 44.44], [-1.61, 8.13, 43.7], [2.51, 8.13, 42.97], [-1.6, 8.13, 41.5], [2.51, 8.13, 40.76], [3.54, 9.94, 40.03], [2.52, 8.13, 38.56], [3.54, 9.94, 37.82], [-1.61, 8.13, 37.09], [3.59, 9.97, 35.58], [-1.61, 8.09, 34.86], [2.45, 8.15, 34.25], [-1.77, 7.94, 32.69], [2.47, 8.17, 31.96], [3.69, 10.05, 31.19], [1.44, 6.32, 50.33], [-0.58, 6.32, 49.53], [0.42, 8.13, 48.79], [-0.59, 6.32, 47.38], [0.44, 8.13, 46.64], [1.47, 6.32, 45.91], [0.46, 8.13, 44.44], [1.48, 6.32, 43.7], [-0.58, 6.32, 42.97], [1.49, 6.32, 41.5], [-0.58, 6.32, 40.76], [0.45, 8.13, 40.03], [-0.57, 6.32, 38.56], [0.45, 8.13, 37.82], [1.48, 6.32, 37.09], [0.42, 8.12, 35.65], [1.48, 6.38, 34.9], [-0.55, 6.31, 34.16], [1.55, 6.26, 32.72], [-0.54, 6.34, 31.9], [0.42, 8.13, 31.64], [-1.64, 11.74, 50.33], [2.51, 11.74, 49.53], [0.42, 0.9, 48.79], [2.51, 11.74, 47.38], [0.44, 0.9, 46.64], [-1.62, 11.74, 45.91], [0.45, 0.9, 44.44], [-1.6, 11.75, 43.7], [2.51, 11.75, 42.97], [-1.6, 11.75, 41.5], [2.51, 11.75, 40.76], [0.45, 0.9, 40.03], [2.52, 11.75, 38.56], [0.45, 0.9, 37.82], [-1.61, 11.75, 37.09], [0.57, 0.88, 35.6], [-1.6, 11.71, 34.88], [2.4, 11.81, 34.2], [-1.68, 11.85, 32.8], [2.57, 11.77, 31.89], [0.79, 0.93, 31.07], [1.44, 9.94, 50.33], [-0.58, 9.93, 49.53], [0.42, 11.74, 48.79], [-0.58, 9.94, 47.38], [0.45, 11.74, 46.64], [1.47, 9.94, 45.91], [0.46, 11.75, 44.44], [1.48, 9.94, 43.7], [-0.58, 9.94, 42.97], [1.49, 9.94, 41.5], [-0.57, 9.94, 40.76], [0.45, 11.75, 40.03], [-0.57, 9.94, 38.56], [0.46, 11.75, 37.82], [1.48, 9.94, 37.09], [0.39, 11.73, 35.65], [1.48, 9.97, 34.86], [-0.52, 9.88, 34.06], [1.69, 9.99, 32.67], [-0.52, 9.95, 31.88], [0.41, 11.75, 31.41], [1.44, 2.71, 50.33], [-0.58, 2.7, 49.53], [0.42, 4.51, 48.79], [-0.59, 2.71, 47.38], [0.44, 4.51, 46.64], [1.47, 2.71, 45.91], [0.46, 4.52, 44.44], [1.48, 2.71, 43.7], [-0.58, 2.71, 42.97], [1.48, 2.71, 41.5], [-0.58, 2.71, 40.76], [0.45, 4.52, 40.03], [-0.57, 2.71, 38.56], [0.45, 4.52, 37.82], [1.48, 2.71, 37.09], [0.51, 4.51, 35.62], [1.5, 2.7, 34.91], [-0.6, 2.67, 34.27], [1.41, 2.74, 32.75], [-0.46, 2.73, 31.8], [0.64, 4.5, 31.0], [4.53, 0.9, 50.33], [2.5, 0.9, 49.53], [3.51, 2.71, 48.79], [2.5, 0.9, 47.38], [3.53, 2.7, 46.64], [4.56, 0.9, 45.91], [3.54, 2.71, 44.44], [4.57, 0.9, 43.7], [2.51, 0.9, 42.97], [4.57, 0.9, 41.5], [2.51, 0.9, 40.76], [3.54, 2.71, 40.03], [2.51, 0.9, 38.56], [3.54, 2.71, 37.82], [4.57, 0.9, 37.09], [3.52, 2.72, 35.68], [4.62, 0.93, 34.91], [2.69, 0.97, 34.06], [4.77, 1.02, 32.47], [2.63, 0.88, 31.98], [3.38, 2.85, 31.07]], "relaxed_positions_A": [[-0.54, 9.84, 7.27], [2.55, 8.16, 7.47], [2.65, 11.39, 7.69], [-0.32, 6.12, 7.51], [-0.23, 3.13, 7.74], [2.62, 4.43, 7.78], [-1.49, 8.03, 8.06], [-1.58, 11.31, 8.3], [4.68, 4.65, 8.28], [1.66, 2.68, 8.31], [1.66, 6.46, 8.33], [5.01, 0.62, 8.4], [1.42, 9.78, 8.34], [1.01, 0.75, 8.15], [3.59, 2.14, 8.75], [0.28, 11.83, 8.92], [3.77, 6.38, 9.11], [-2.11, 9.63, 9.36], [0.41, 8.1, 9.33], [4.87, 4.27, 10.26], [1.38, 2.7, 10.32], [1.46, 5.96, 10.5], [5.05, 0.69, 10.56], [1.71, 10.18, 10.63], [-1.81, 11.83, 10.8], [3.82, 2.56, 10.97], [0.4, 11.73, 11.09], [3.54, 6.0, 11.21], [3.61, 9.85, 11.28], [0.72, 7.9, 11.32], [0.68, 1.05, 11.42], [0.52, 4.42, 11.5], [2.8, 7.98, 11.64], [-0.61, 9.43, 11.83], [-0.72, 6.42, 11.98], [2.7, 1.1, 12.03], [2.88, 4.14, 12.15], [-0.46, 2.64, 12.25], [0.62, 11.61, 13.2], [3.42, 10.1, 13.3], [0.54, 0.47, 13.41], [0.84, 7.83, 13.47], [0.72, 4.87, 13.64], [3.47, 6.27, 13.88], [-0.4, 9.86, 13.97], [2.54, 0.57, 14.08], [-0.62, 6.39, 14.1], [2.65, 4.39, 14.18], [2.73, 8.27, 14.27], [-0.27, 2.49, 14.33], [2.48, 11.67, 14.44], [1.9, 2.48, 14.51], [4.56, 4.04, 14.79], [4.38, 0.96, 14.84], [-1.37, 8.28, 14.92], [-1.15, 11.54, 15.15], [1.44, 9.92, 15.25], [-0.31, 6.17, 16.11], [2.28, 4.56, 16.2], [2.5, 7.82, 16.43], [-0.16, 2.48, 16.51], [2.75, 12.05, 16.56], [2.31, 0.96, 16.84], [4.83, 4.43, 16.92], [4.49, 0.95, 17.02], [-1.59, 7.83, 17.08], [-1.52, 11.71, 17.17], [1.75, 9.7, 17.25], [1.67, 2.87, 17.28], [1.53, 6.24, 17.39], [-2.34, 9.83, 17.48], [0.42, 11.22, 17.71], [0.3, 8.26, 17.88], [3.68, 2.97, 17.94], [3.89, 5.99, 18.06], [0.52, 4.49, 18.15], [4.71, 0.8, 19.1], [-1.75, 11.94, 19.2], [1.55, 2.31, 19.31], [1.85, 9.67, 19.37], [1.73, 6.72, 19.55], [-1.7, 8.11, 19.78], [0.61, 11.7, 19.87], [3.56, 2.41, 19.98], [0.39, 8.24, 20.0], [3.66, 6.23, 20.09], [-2.44, 10.11, 20.18], [0.74, 4.33, 20.23], [0.39, 0.86, 20.34], [2.91, 4.32, 20.41], [-0.6, 5.89, 20.7], [5.39, 2.8, 20.74], [-0.36, 10.12, 20.82], [2.94, 0.73, 21.05], [2.45, 11.76, 21.15], [0.7, 8.02, 22.01], [3.29, 6.4, 22.11], [3.52, 9.66, 22.33], [0.85, 4.32, 22.41], [0.67, 1.24, 22.46], [3.33, 2.81, 22.74], [-0.33, 6.27, 22.82], [-0.68, 2.8, 22.92], [-0.58, 9.67, 22.98], [2.58, 0.9, 23.07], [2.76, 11.54, 23.15], [2.68, 4.72, 23.18], [2.54, 8.08, 23.29], [-1.33, 11.67, 23.38], [4.51, 0.41, 23.61], [1.31, 10.11, 23.79], [4.69, 4.82, 23.84], [-1.28, 7.83, 23.96], [1.53, 6.33, 24.05], [-0.47, 2.65, 25.0], [2.33, 1.14, 25.1], [2.55, 4.15, 25.22], [2.87, 11.52, 25.26], [2.75, 8.56, 25.43], [-0.67, 9.94, 25.68], [4.7, 0.89, 25.75], [4.56, 4.24, 25.89], [1.41, 10.08, 25.89], [-1.49, 8.06, 25.98], [-1.42, 11.95, 26.05], [1.74, 6.16, 26.14], [1.4, 2.71, 26.25], [3.93, 6.15, 26.32], [0.41, 7.72, 26.61], [0.22, 4.61, 26.68], [0.67, 11.96, 26.7], [3.91, 2.55, 26.95], [0.33, 1.01, 27.04], [1.75, 9.86, 27.88], [-1.88, 8.22, 27.98], [-1.62, 11.58, 28.17], [1.85, 6.11, 28.3], [1.64, 3.01, 28.43], [4.3, 4.61, 28.63], [0.64, 8.12, 28.74], [0.31, 4.63, 28.88], [0.51, 11.54, 28.86], [3.59, 2.71, 28.97], [0.7, 0.8, 29.01], [3.68, 6.53, 29.04], [3.6, 9.94, 29.04], [2.83, 0.84, 29.35], [5.51, 2.34, 29.61], [2.43, 11.97, 29.7], [-0.51, 6.61, 29.7], [-0.29, 9.77, 29.73], [2.51, 8.14, 29.89], [4.52, 4.51, 50.34], [2.5, 4.51, 49.54], [3.5, 6.32, 48.8], [2.49, 4.51, 47.39], [3.52, 6.32, 46.65], [4.55, 4.51, 45.92], [3.54, 6.32, 44.45], [4.56, 4.52, 43.71], [2.5, 4.52, 42.98], [4.57, 4.52, 41.51], [2.5, 4.52, 40.77], [3.53, 6.32, 40.04], [2.51, 4.52, 38.57], [3.53, 6.32, 37.83], [4.56, 4.52, 37.1], [3.56, 6.32, 35.62], [4.63, 4.48, 34.91], [2.6, 4.49, 34.16], [4.72, 4.43, 32.67], [2.55, 4.5, 32.1], [3.54, 6.02, 31.04], [-1.65, 8.13, 50.34], [2.5, 8.13, 49.54], [3.5, 9.94, 48.8], [2.5, 8.13, 47.39], [3.53, 9.93, 46.65], [-1.63, 8.13, 45.92], [3.54, 9.94, 44.45], [-1.61, 8.13, 43.71], [2.5, 8.13, 42.98], [-1.61, 8.13, 41.51], [2.5, 8.13, 40.77], [3.53, 9.94, 40.04], [2.51, 8.13, 38.57], [3.53, 9.94, 37.83], [-1.62, 8.13, 37.1], [3.58, 9.97, 35.58], [-1.62, 8.09, 34.87], [2.44, 8.15, 34.24], [-1.78, 7.95, 32.68], [2.46, 8.17, 31.98], [3.68, 10.06, 31.18], [1.43, 6.32, 50.34], [-0.59, 6.32, 49.54], [0.41, 8.13, 48.8], [-0.59, 6.32, 47.39], [0.44, 8.13, 46.65], [1.46, 6.32, 45.92], [0.45, 8.13, 44.45], [1.47, 6.32, 43.71], [-0.59, 6.32, 42.98], [1.48, 6.32, 41.51], [-0.58, 6.32, 40.77], [0.44, 8.13, 40.04], [-0.58, 6.32, 38.57], [0.45, 8.13, 37.83], [1.47, 6.32, 37.1], [0.41, 8.13, 35.66], [1.48, 6.38, 34.91], [-0.55, 6.32, 34.15], [1.55, 6.26, 32.71], [-0.55, 6.34, 31.92], [0.4, 8.13, 31.63], [-1.65, 11.74, 50.34], [2.5, 11.74, 49.54], [0.41, 0.9, 48.8], [2.5, 11.74, 47.39], [0.43, 0.9, 46.65], [-1.62, 11.74, 45.92], [0.45, 0.9, 44.45], [-1.61, 11.75, 43.71], [2.5, 11.75, 42.98], [-1.61, 11.75, 41.51], [2.51, 11.75, 40.77], [0.44, 0.9, 40.04], [2.51, 11.75, 38.57], [0.44, 0.9, 37.83], [-1.62, 11.75, 37.1], [0.56, 0.88, 35.61], [-1.6, 11.72, 34.89], [2.4, 11.82, 34.19], [-1.68, 11.86, 32.8], [2.56, 11.78, 31.9], [0.8, 0.94, 31.05], [1.44, 9.94, 50.34], [-0.59, 9.93, 49.54], [0.41, 11.74, 48.8], [-0.59, 9.94, 47.39], [0.44, 11.74, 46.65], [1.46, 9.94, 45.92], [0.45, 11.75, 44.45], [1.48, 9.94, 43.71], [-0.59, 9.94, 42.98], [1.48, 9.94, 41.51], [-0.58, 9.94, 40.77], [0.44, 11.75, 40.04], [-0.58, 9.94, 38.57], [0.45, 11.75, 37.83], [1.47, 9.94, 37.1], [0.38, 11.73, 35.65], [1.47, 9.97, 34.87], [-0.53, 9.88, 34.05], [1.68, 10.0, 32.66], [-0.53, 9.95, 31.89], [0.4, 11.75, 31.38], [1.43, 2.71, 50.34], [-0.59, 2.7, 49.54], [0.41, 4.51, 48.8], [-0.6, 2.71, 47.39], [0.43, 4.51, 46.65], [1.46, 2.71, 45.92], [0.45, 4.52, 44.45], [1.47, 2.71, 43.71], [-0.59, 2.71, 42.98], [1.48, 2.71, 41.51], [-0.59, 2.71, 40.77], [0.44, 4.52, 40.04], [-0.58, 2.71, 38.57], [0.44, 4.52, 37.83], [1.47, 2.71, 37.1], [0.5, 4.51, 35.62], [1.5, 2.71, 34.92], [-0.6, 2.67, 34.26], [1.41, 2.74, 32.75], [-0.46, 2.73, 31.81], [0.63, 4.5, 31.0], [4.52, 0.9, 50.34], [2.5, 0.9, 49.54], [3.5, 2.71, 48.8], [2.49, 0.9, 47.39], [3.52, 2.7, 46.65], [4.55, 0.9, 45.92], [3.54, 2.71, 44.45], [4.56, 0.9, 43.71], [2.5, 0.9, 42.98], [4.56, 0.9, 41.51], [2.5, 0.9, 40.77], [3.53, 2.71, 40.04], [2.5, 0.9, 38.57], [3.53, 2.71, 37.83], [4.56, 0.9, 37.1], [3.52, 2.72, 35.69], [4.61, 0.93, 34.93], [2.69, 0.97, 34.07], [4.76, 1.02, 32.46], [2.63, 0.88, 31.98], [3.37, 2.86, 31.05]], "largest_force_eV_per_A": 0.06}, "run_times": ["structure search with the learned potential PET-MAD and D3 (299 atoms): 1,461 s on 16 vCPUs (AMD EPYC).", "r²SCAN+rVV10 potentials and edges of a bulk crystal in our DFT code, 2 runs (3 to 38 atoms): 3 to 14 s each on 16 vCPUs (AMD EPYC).", "HSE06 band edges of a bulk crystal in our DFT code (38 atoms): 17 s on 60 vCPUs (AMD EPYC).", "HSE06 band edges of a bulk crystal in our DFT code (3 atoms): 7 s on 16 vCPUs (Intel Xeon).", "r²SCAN+rVV10 relaxation of a slab in our DFT code, 2 runs (299 atoms): 768 to 1,036 s each on 60 vCPUs (Intel Xeon).", "r²SCAN+rVV10 single point of a slab in our DFT code, 2 runs (299 atoms): 182 to 198 s each on 60 vCPUs (AMD EPYC).", "r²SCAN+rVV10 relaxation of a slab in our DFT code, 3 runs (147 to 152 atoms): 161 to 247 s each on 16 vCPUs (AMD EPYC).", "r²SCAN+rVV10 single point of a slab in our DFT code, 3 runs (147 to 152 atoms): 83 to 209 s each on 16 vCPUs (AMD EPYC)."]}